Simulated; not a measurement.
{"formula": "LaAg(SeO4)2", "space_group": "P-1", "property": "orbital make-up of the electronic states", "method": {"name": "r²SCAN, with Löwdin's projections of the states", "program": "our DFT code", "known_error": "In our tests on 61 crystals, our DFT code and VASP agreed within 0.05 eV on a centre and 1 point on a share nine times in ten, but another choice of orbitals often changes a share by 10 to 60% of itself, and typically moves a centre by 0.1 eV, or by 0.3 for an early metal's d and 0.7 for a metal's p."}, "notes": ["Our DFT code projects the states on free atoms' orbitals, made orthogonal by Löwdin's method, and our own script averages over energy, so counts and shares are approximate.", "A shell's centre is the mean energy of the middle 80% of its filled states, over all its element's atoms, and its marks are the means around their 10% and 90% points. Its count includes its share of the bonds, so a formally empty shell has one too.", "What a shell has below the lowest energy that is counted, as in the 2s bands of N, O and F, is left out, so its count can be short.", "Energies are from the valence-band top, and states are counted down to −12 eV. A shell may have gaps between its marks, so its centre is a mean and needn't be a level. Weight in a distant band can pull a mark far out, and the centre too.", "The shares of the highest filled and the lowest empty state are means over any states that are degenerate with them. Those within 0.3 eV can differ, since a flatter band nearby can outweigh that state.", "The d shell of La is wide enough to take in part of the neighbours' states, so its weight in the filled states can be too high.", "The f shell of La is empty in the free atom, so its count is mixed in from other states, and its weight in the filled states depends much on the projection.", "These states are calculated without spin–orbit coupling, which would split Se 4p.", "The remaining notes are on the crystal's structure and ground state.", "r²SCAN puts Cu's and Ag's filled d levels too high, so such a compound's gap is typically 0.8 to 1.5 eV too narrow, and can close."], "caution": "Some of these results are doubtful; see the notes after them.", "structure": {"cell": {"a": 6.705, "b": 7.208, "c": 7.427, "alpha": 81.65, "beta": 82.15, "gamma": 89.17}, "sites": [["Ag", "2i", 0.0681, 0.1872, 0.2106], ["La", "2i", 0.355, 0.6953, 0.3039], ["Se", "2i", 0.1346, 0.3141, 0.7151], ["Se", "2i", 0.4302, 0.7863, 0.7905], ["O", "2i", 0.0011, 0.8513, 0.3443], ["O", "2i", 0.0323, 0.5183, 0.2567], ["O", "2i", 0.2551, 0.2413, 0.89], ["O", "2i", 0.2831, 0.805, 0.9829], ["O", "2i", 0.2866, 0.7874, 0.627], ["O", "2i", 0.3211, 0.388, 0.5493], ["O", "2i", 0.4065, 0.0391, 0.2641], ["O", "2i", 0.4408, 0.4075, 0.1813]], "relaxed_in": "r²SCAN", "starting_structure": "a guess, made by putting other elements into another crystal's structure, and relaxing or resizing it with learned potentials"}, "values": {"filled_shells": {"Ag 4d": {"electrons_per_atom": 9.9, "centre_eV": -0.73, "lower_mark_eV": -2.4, "upper_mark_eV": -0.2}, "La 5d": {"electrons_per_atom": 1.0, "centre_eV": -4.23, "lower_mark_eV": -7.7, "upper_mark_eV": -1.9}, "La 4f": {"electrons_per_atom": 0.2, "centre_eV": -3.06, "lower_mark_eV": -6.6, "upper_mark_eV": -1.3}, "Se 4p": {"electrons_per_atom": 1.4, "centre_eV": -6.33, "lower_mark_eV": -6.8, "upper_mark_eV": -4.9}, "O 2p": {"electrons_per_atom": 4.8, "centre_eV": -3.25, "lower_mark_eV": -6.7, "upper_mark_eV": -1.4}}, "shares_within_0.3_eV_of_the_valence_band_top_percent": {"Ag 4d": 74, "O 2p": 23, "the rest": 2}, "shares_within_0.3_eV_of_the_conduction_band_bottom_percent": {"O 2p": 24, "La 4f": 1, "the rest": 75}, "shares_of_the_highest_filled_state_percent": {"Ag 4d": 69, "O 2p": 28, "the rest": 2}, "shares_of_the_lowest_empty_state_percent": {"O 2p": 21, "the rest": 78}}, "ground_state": {"method": "r²SCAN", "program": "our DFT code", "energy_above_hull_meV_per_atom": 0, "magnetic_order": "none"}, "notes_on_the_results": {"notes": ["The rest of the states lies in shells that aren't named, such as most elements' outer s, or in no orbital, as between the atoms. At the conduction-band bottom it is so large that the named shells are a poor description. Most metals' empty p shells aren't projected on, so their neighbours' counts and shares take in part of that weight."]}, "run_times": {"this_property": ["Our DFT code, r²SCAN single point with density of states (24 atoms, 4×4×4 k-mesh, 576-point k-mesh for the density of states): 75 s on 16 vCPUs (AMD EPYC)."]}}